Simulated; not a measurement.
{"formula": "K4PaO5", "space_group": "P-1", "property": "Bader charges", "method": {"name": "r²SCAN, with Bader's analysis of the density", "program": "our DFT code", "known_error": "In our tests on over 100 crystals, our DFT code's and VASP's mean charges of an element differed by 0.01 e in the median, and by about 0.3 e at most, in perchlorates, where our DFT code's match a calculation with all the electrons."}, "notes": ["Sites are numbered by element in the order of the structure's list, and are given only where an element's atoms differ by 0.05 e or more.", "A Bader charge is not an oxidation state: in a salt it's usually smaller, and in an alloy it also counts how the atoms share the space.", "Our own script averages the atoms' charges, and gives any maximum of the density on a bond between two like atoms of a non-metal or metalloid to those atoms.", "The values leave out spin–orbit coupling.", "The remaining notes are on the crystal's structure and ground state.", "Few compounds of Pa have been made, so a missing competing phase is likelier than usual.", "By the formula's charges, its anions' p bands have holes, which r²SCAN tends to spread too far. A real crystal would probably trap those, on single anions or between two, and so have a wider gap.", "r²SCAN can choose the wrong magnetic order, or give one to a crystal that really has none."], "caution": "The crystal's structure or ground state is in some doubt; see the notes after the results.", "values": {"mean_charges_e": {"K": 0.83, "Pa": 2.86, "O": -1.23}, "charges_of_unlike_sites_e": {"O1": -1.27, "O2": -1.17, "O3": -1.17, "O4": -1.26, "O5": -1.3}, "mean_basin_volumes_Å3": {"K": 20.0, "Pa": 15.9, "O": 17.6}}, "structure": {"cell": {"a": 6.543, "b": 6.469, "c": 9.821, "alpha": 108.97, "beta": 101.23, "gamma": 102.45}, "sites": [["K", "1a", 0, 0, 0], ["K", "1f", 0.5, 0, 0.5], ["K", "2i", -0.0019, 0.3882, 0.8006], ["K", "2i", 0.0193, 0.7994, 0.5954], ["K", "2i", 0.4997, 0.8001, 0.0955], ["Pa", "2i", 0.4944, 0.4036, 0.3019], ["O", "2i", 0.2853, 0.4057, 0.105], ["O", "2i", 0.2854, 0.0837, 0.2641], ["O", "2i", 0.2942, 0.2768, 0.6571], ["O", "2i", 0.296, 0.7467, 0.8102], ["O", "2i", 0.315, 0.5692, 0.4634]], "relaxed_in": "r²SCAN", "starting_structure": "a guess, made by putting other elements into another crystal's structure, and relaxing or resizing it with learned potentials"}, "ground_state": {"method": "r²SCAN", "program": "our DFT code", "energy_above_hull_meV_per_atom": 52, "magnetic_order": "ferromagnetic", "kind_of_order_is_decided_in_this_method": false}, "notes_on_the_results": {"notes": ["The remaining notes are on the crystal's structure and ground state.", "The magnetic order is undecided, since the lowest states are too close to rank with confidence."]}, "run_times": {"this_property": ["Our DFT code, r²SCAN single point with Bader charges (20 atoms, 120 k-points, spin-polarised): 95 s on 16 vCPUs (Intel Xeon)."]}}